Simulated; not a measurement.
{"material": "amorphous Ge₃₈Se₃₈.₄Te₂₃.₆", "family": "chalcogenide glasses", "design": {"Ge": 38, "As": 0, "Sb": 0, "Si": 0, "Ga": 0, "chalcogens": {"Se": 62, "Te": 38}}, "nominal_atomic_percent": {"Ge": 38, "Se": 38.44, "Te": 23.56}, "method": "One small cell of this glass, which a learned potential quenched from the melt. r²SCAN-D3 in the DFT code relaxed the atoms without spin, in a cell whose volume the potential had set, and HSE06 was run on the result. A gap lies between a cell's highest filled and lowest empty levels at Γ. The gap without tail states leaves about four orbitals per hundred atoms out of each band. The formation energy is from the elements' crystals, with no correction. The quench is many orders of magnitude faster than any real melt's, and the glass has no hydrogen or pores, so a deposited film may be denser or lighter. This composition may crystallise or unmix when it is really melted. In tests r²SCAN-D3 lowered the potential's resting cells by 20 to 75 meV/atom, so the potential's structures are approximate.", "check_against_measurements": "None of these values has been checked against measurements.", "atoms_in_the_cell": {"Ge": 31, "Se": 31, "Te": 19}, "shows_crystalline_order": false, "formation_energy_ev_per_atom": -0.082, "r2scan_gap_ev": 0.674, "r2scan_gap_without_tail_states_ev": 1.163, "hse06_gap_ev": 1.0, "hse06_gap_without_tail_states_ev": 1.547, "relaxation": {"converged": true, "steps": 17, "energy_change_ev": -1.505, "largest_force_left_ev_per_angstrom": 0.046}, "structure_from_the_learned_potential": {"cubic_cell_side_angstrom": 13.624, "positions_angstrom": {"Ge": [[4.939, 1.294, 6.587], [10.147, 5.508, 7.369], [13.141, 12.755, 1.703], [9.204, 3.558, 9.982], [3.968, 10.384, 9.491], [0.012, 2.821, 3.733], [12.821, 3.409, 13.412], [12.048, 1.129, 2.747], [2.181, 1.422, 1.833], [4.509, 7.599, 3.895], [2.512, 12.76, 8.206], [10.792, 2.206, 5.983], [1.734, 6.407, 4.645], [3.269, 5.025, 10.882], [8.136, 4.015, 4.691], [11.218, 6.137, 11.452], [4.843, 1.875, 10.163], [2.872, 8.655, 12.351], [8.177, 0.278, 10.806], [5.389, 1.634, 3.47], [9.018, 11.419, 1.165], [7.781, 11.009, 9.37], [7.013, 12.245, 3.972], [11.017, 0.116, 8.553], [5.649, 9.538, 1.221], [6.93, 7.022, 3.397], [3.138, 4.803, 7.521], [1.239, 9.471, 2.574], [9.455, 5.098, 0.983], [10.419, 8.405, 8.557], [8.829, 8.287, 2.385]], "Se": [[5.048, 3.315, 5.119], [10.652, 6.752, 2.223], [0.037, 7.865, 3.91], [2.683, 1.429, 7.61], [10.87, 0.217, 4.628], [1.556, 5.468, 9.348], [8.371, 9.179, 0.2], [1.513, 13.264, 0.449], [0.112, 11.344, 3.534], [11.491, 4.621, 9.562], [4.382, 10.402, 12.926], [0.99, 3.58, 1.507], [6.312, 11.939, 1.606], [8.619, 6.878, 8.812], [3.704, 6.445, 12.765], [8.659, 11.685, 11.492], [12.483, 1.91, 7.591], [7.748, 6.353, 5.508], [10.739, 4.114, 4.58], [3.96, 11.142, 7.218], [3.188, 12.441, 10.481], [4.414, 2.026, 1.368], [10.352, 1.376, 10.726], [4.569, 13.297, 4.609], [3.149, 5.944, 2.807], [11.693, 7.401, 6.856], [2.269, 8.817, 10.026], [1.665, 1.096, 4.097], [9.019, 5.761, 12.333], [3.595, 9.775, 3.186], [12.967, 5.733, 12.992]], "Te": [[0.218, 11.695, 7.537], [11.572, 11.695, 13.582], [7.874, 1.083, 3.092], [5.428, 4.526, 9.429], [0.661, 9.127, 0.059], [3.475, 7.409, 6.414], [0.564, 4.442, 5.852], [0.039, 2.082, 11.339], [11.663, 8.634, 10.813], [12.748, 12.202, 9.954], [8.546, 2.65, 7.309], [10.574, 2.526, 0.908], [9.616, 10.425, 3.645], [7.006, 4.802, 1.954], [9.572, 10.616, 7.521], [6.904, 13.352, 8.553], [6.166, 9.031, 9.775], [2.718, 2.643, 11.95], [6.643, 1.737, 12.226]]}}, "structure_relaxed_by_dft": {"cubic_cell_side_angstrom": 13.624, "positions_angstrom": {"Ge": [[4.925, 1.41, 6.698], [10.56, 5.498, 7.428], [13.322, 13.012, 1.81], [9.052, 3.616, 10.004], [4.09, 10.434, 9.391], [0.23, 2.899, 3.767], [12.939, 3.282, 13.344], [12.177, 1.283, 3.021], [2.42, 1.386, 1.94], [4.49, 7.702, 3.832], [2.454, 12.783, 8.089], [10.643, 2.313, 5.979], [1.738, 6.488, 4.509], [3.236, 5.126, 10.649], [7.882, 4.094, 4.849], [11.109, 6.044, 11.581], [4.807, 1.502, 9.962], [2.841, 8.717, 12.263], [8.107, 0.084, 10.689], [5.529, 1.553, 3.544], [8.437, 11.535, 0.949], [7.846, 10.81, 9.269], [7.042, 11.997, 4.174], [11.001, 0.22, 8.469], [5.599, 9.283, 1.141], [6.956, 7.064, 3.485], [3.218, 4.624, 7.388], [1.239, 9.539, 2.511], [9.567, 4.969, 1.189], [10.585, 8.297, 8.725], [8.738, 8.416, 2.384]], "Se": [[5.003, 3.327, 5.035], [10.56, 6.931, 2.242], [0.047, 7.959, 3.831], [2.473, 1.452, 7.491], [11.016, 0.195, 4.738], [1.519, 5.378, 9.095], [8.072, 9.086, 0.185], [1.827, 13.13, 0.721], [13.49, 11.291, 3.415], [11.462, 4.442, 9.826], [4.47, 10.306, 12.846], [1.081, 3.487, 1.507], [6.044, 11.682, 1.848], [8.787, 6.761, 8.854], [3.369, 6.411, 12.666], [8.62, 11.515, 11.458], [12.407, 2.14, 7.538], [7.557, 6.479, 5.663], [10.597, 4.054, 4.423], [3.94, 11.158, 7.111], [3.357, 12.591, 10.348], [4.594, 2.005, 1.396], [10.158, 1.358, 10.662], [4.578, 13.359, 4.742], [3.197, 6.042, 2.685], [12.139, 7.409, 7.216], [2.251, 9.01, 9.979], [1.902, 1.242, 4.231], [8.983, 5.6, 12.52], [3.458, 9.887, 3.346], [12.879, 5.64, 13.176]], "Te": [[0.217, 11.566, 7.668], [11.569, 13.001, 13.547], [7.992, 0.859, 3.328], [5.371, 4.689, 9.262], [0.636, 9.324, 13.599], [3.464, 7.33, 6.335], [0.313, 4.664, 5.681], [0.4, 1.821, 11.41], [11.531, 8.58, 11.133], [12.725, 12.453, 9.998], [8.417, 2.652, 7.35], [10.701, 2.14, 0.81], [9.588, 10.639, 3.398], [6.969, 4.944, 1.908], [9.751, 10.45, 7.581], [6.998, 13.106, 8.382], [6.162, 8.856, 9.46], [2.944, 2.764, 11.898], [6.459, 1.383, 12.124]]}}, "run_times": ["a learned potential's quench at 0.5 K/ps in LAMMPS, 4 melts to a run, 4 runs (399 to 401 atoms): 5,169 to 6,499 s each on 4 vCPUs (AMD EPYC, Intel Xeon).", "a learned potential's quench of 6 small cells in LAMMPS (81 atoms): 322 s on 4 vCPUs (AMD EPYC).", "r²SCAN-D3 relaxation, 6 runs (80 to 81 atoms): 120 to 263 s each on 16 vCPUs (AMD EPYC, Intel Xeon).", "r²SCAN-D3 single point, 6 runs (80 to 81 atoms): 12 to 32 s each on 16 vCPUs (AMD EPYC, Intel Xeon).", "HSE06 single point, 6 runs (80 to 81 atoms): 36 to 75 s each on 16 vCPUs (AMD EPYC, Intel Xeon)."]}